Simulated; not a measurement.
{"material": "perovskite SrTiO₃ with 4 Na for Sr and 4 Nb for Ti in 8 formula units, with its cations in a quasi-random order, stress-free", "wanted": "its energy against competing phases", "series": ["perovskite SrTiO₃ with 4 Na for Sr and 4 M for Ti in 8 formula units, with its cations in a quasi-random order, stress-free: M changes", "perovskite SrTiO₃ with 4 Na for Sr in 8 formula units, made neutral, with its cations in a quasi-random order, stress-free: what makes it neutral changes", "perovskite SrTiO₃ with 4 M for Sr and 4 Nb for Ti in 8 formula units, with its cations in a quasi-random order, stress-free: M changes", "perovskite SrTiO₃ with n times 1 Na for Sr and 1 Nb for Ti, with its cations in a quasi-random order, stress-free: the share changes", "perovskite ATiO₃ with 4 Na for A and 4 Nb for Ti in 8 formula units, with its cations in a quasi-random order, stress-free: A changes"], "method": "Plane-wave PAW DFT in VASP 6.6.1 (a patched build, r10), at 0 K and without spin, in a neutral periodic cell, Sr₄Na₄Ti₄Nb₄O₂₄. It has a cutoff of 600 eV, mostly the GW potentials, a correction for Pulay stress, and 8 k-points, moved a quarter of a step off Γ. Its cations' order is the one in that cell whose pair correlations are nearest to a random alloy's. The learned potential PET-MAD searched for distortions from 34 shaken starts, and PBEsol relaxed its lowest 3 minima and went on from the lowest. As the cell repeats, its added Na and Nb atoms form an endless network of sites under 4 Å apart. Each functional relaxed the atoms and the lattice itself, and went on downhill wherever a vibration at Γ was unstable, alone or with a strain, whose stiffness was taken from the learned potential. So only distortions with this cell's period were tried. Each other phase has its own search and relaxations, in a cell and on a k-mesh of its own. HSE06's energies are for the r²SCAN+rVV10 structures, as PBEsol's on a fine k-mesh plus the hybrid's change from it on a coarse one.", "definitions": "A formula unit is that of the undoped host, SrTiO₃, with its share of any added or missing atoms. Energies have no zero-point or thermal part, and no surfaces. A cell's framework is the bonds of the cations on Ti's sites, up to 1.3 times each one's mean length. The cell counts as its phase while it keeps most of the ideal framework's bonds, gains few others, and keeps roughly its shape, so it may be tilted, distorted, or rebuilt around a dopant. Coordinations are Hoppe's effective ones. Other compounds of these elements, which weren't tried, may lie lower.", "known_errors": ["These energies have no check against measurements for such oxides.", "In four cases, finer k-meshes moved these energies by up to 1.5 meV per formula unit (6% of that difference), and HSE06's by up to 4 meV (1% of that one).", "A doped cell is one arrangement, and not an average over them. So the arrangement, and the cell's shape, can decide the sign of a change, and of a trend with the share.", "The learned potential slightly favours polar forms. Of the first 135 cells that were searched again from another seed, two ended lower, by 1 and 4 meV per formula unit. "], "a_formula_unit_could_split_into": {"perovskite SrTiO₃": 0.5, "perovskite NaNbO₃": 0.5}, "its energy over the compounds into which it could split, in meV per formula unit": {"methods_agree_on_the_sign": "yes"}, "each_phase_in_r²SCAN+rVV10": {"perovskite": {"space_group": "P1", "a_b_c_A": [3.905, 3.948, 3.867], "volume_per_formula_unit_A3": 59.62, "mean_bond_A_and_coordination": {"Sr": [2.675, 10.3], "Na": [2.601, 8.4], "Ti": [1.934, 5.3], "Nb": [1.971, 5.8]}, "framework's_bonds": {"ideal": 48, "lost": 0, "new": 0}, "largest_shift_from_an_ideal_site_A": 0.48, "HSE06_gap_eV": 3.33}, "perovskite SrTiO₃": {"space_group": "Cc", "a_b_c_A": [3.899, 3.899, 3.894], "volume_per_formula_unit_A3": 59.2, "mean_bond_A_and_coordination": {"Sr": [2.743, 11.7], "Ti": [1.949, 5.9]}, "framework's_bonds": {"ideal": 24, "lost": 0, "new": 0}, "largest_shift_from_an_ideal_site_A": 0.13, "HSE06_gap_eV": 3.49}, "perovskite NaNbO₃": {"space_group": "Cc", "a_b_c_A": [3.897, 3.897, 3.894], "volume_per_formula_unit_A3": 59.13, "mean_bond_A_and_coordination": {"Na": [2.442, 6.3], "Nb": [1.959, 5.4]}, "framework's_bonds": {"ideal": 24, "lost": 0, "new": 0}, "largest_shift_from_an_ideal_site_A": 0.4, "HSE06_gap_eV": 4.3}}, "run_times": ["a search with the learned potential PET-MAD, 3 runs (20 to 40 atoms): 82 to 205 s each on 16 vCPUs (AMD EPYC, Intel Xeon).", "PBEsol relaxation in VASP, 4 runs (40 atoms): 508 to 664 s each on 32 vCPUs (AMD EPYC, Intel Xeon).", "PBEsol forces on displaced atoms in VASP, 13 runs (40 atoms): 1,332 to 2,124 s each on 32 vCPUs (AMD EPYC, Intel Xeon).", "r²SCAN+rVV10 relaxation in VASP, 3 runs (40 atoms): 1,355 to 1,774 s each on 32 vCPUs (AMD EPYC).", "PBEsol permittivity and Born charges by perturbation theory in VASP, 2 runs (40 atoms): 1,526 to 1,615 s each on 32 vCPUs (AMD EPYC, Intel Xeon).", "r²SCAN+rVV10 forces on displaced atoms in VASP, 13 runs (40 atoms): 698 to 1,602 s each on 32 vCPUs (AMD EPYC, Intel Xeon).", "r²SCAN+rVV10 forces on a crystal that slides across the grid in VASP, 11 runs (20 to 40 atoms): 368 to 2,851 s each on 16 vCPUs (AMD EPYC, Intel Xeon).", "r²SCAN+rVV10 relaxation under constant forces in VASP, 8 runs (40 atoms): 911 to 2,230 s each on 32 vCPUs (AMD EPYC, Intel Xeon).", "r²SCAN+rVV10 levels on a fine mesh in VASP (40 atoms): 895 s on 32 vCPUs (AMD EPYC).", "PBEsol relaxation under constant forces in VASP, 2 runs (40 atoms): 294 to 565 s each on 32 vCPUs (AMD EPYC).", "PBEsol levels on a fine mesh in VASP, 2 runs (40 atoms): 750 to 800 s each on 32 vCPUs (AMD EPYC).", "LDA relaxation in VASP (40 atoms): 708 s on 32 vCPUs (AMD EPYC).", "LDA forces on displaced atoms in VASP, 5 runs (40 atoms): 237 to 1,836 s each on 32 vCPUs (AMD EPYC, Intel Xeon).", "LDA permittivity and Born charges by perturbation theory in VASP (40 atoms): 1,575 s on 32 vCPUs (Intel Xeon).", "LDA relaxation under constant forces in VASP, 2 runs (40 atoms): 311 to 627 s each on 32 vCPUs (AMD EPYC).", "LDA levels on a fine mesh in VASP (40 atoms): 306 s on 32 vCPUs (Intel Xeon).", "HSE06 single point in VASP, 3 runs (20 to 40 atoms): 344 to 1,361 s each on 32 vCPUs (AMD EPYC).", "dielectric-dependent hybrid single point in VASP (40 atoms): 711 s on 32 vCPUs (Intel Xeon).", "PBEsol relaxation in VASP, 6 runs (20 atoms): 125 to 316 s each on 16 vCPUs (AMD EPYC).", "PBEsol forces on displaced atoms in VASP, 4 runs (20 atoms): 785 to 1,289 s each on 16 vCPUs (AMD EPYC).", "r²SCAN+rVV10 relaxation in VASP, 4 runs (20 atoms): 293 to 1,272 s each on 16 vCPUs (AMD EPYC).", "PBEsol permittivity and Born charges by perturbation theory in VASP, 2 runs (20 atoms): 672 to 1,308 s each on 16 vCPUs (AMD EPYC).", "r²SCAN+rVV10 forces on displaced atoms in VASP, 7 runs (20 atoms): 474 to 840 s each on 16 vCPUs (AMD EPYC).", "LDA relaxation in VASP, 2 runs (20 atoms): 279 to 856 s each on 16 vCPUs (AMD EPYC).", "LDA forces on displaced atoms in VASP, 3 runs (20 atoms): 135 to 485 s each on 16 vCPUs (AMD EPYC).", "PBEsol levels on a fine mesh in VASP, 2 runs (20 atoms): 176 to 190 s each on 16 vCPUs (AMD EPYC)."]}